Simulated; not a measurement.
{"property": "how strain changes a point defect's energies", "host": "α-Al2O3", "formula": "Al2O3", "defect": "Hf on a site of Al paired with an interstitial O", "symbol": "Hf_Al–O_i", "method": "Plane-wave PAW DFT, in a supercell of 190 sites with one k-point away from Γ, Gaussian smearing of 0.01 eV and no symmetry, at 0 K and without vibrations, dispersion or spin–orbit coupling. Each charge starts from its own lowest site, structure and spin, which a search of many sites, rebonded shapes and random moves had found in r²SCAN and HSE06, without strain and with an older build. HSE06 relaxed the atoms to 0.005 eV/Å without strain, and to 0.01 at each strain of the series. DD-r²SCAN and r²SCAN each moved the atoms again, without strain. Each method has its own lattice and elastic constants, and its cutoff's middle is 510 eV in HSE06, 570 eV in DD-r²SCAN and 570 eV in r²SCAN. DD-r²SCAN is a dielectric-dependent global hybrid on r²SCAN, whose 32.2% of exact exchange is the inverse of r²SCAN's optical permittivity. G₀W₀ gives only the slope of the host's gap, on r²SCAN's orbitals and lattice and among 4×4×4 k-points. Each relaxed cell was searched for lower electronic states, with an open shell's net spin held. A strained one starts from the unstrained structure and magnetic order, so another form may come lower under strain. Dipoles come from the stress less the perfect supercell's, averaged over the defect's own symmetry. Charged formation energies have Kumagai and Oba's correction, with r²SCAN's static permittivity and its slope in the strain. Their dipoles take the band edge's own slope, in place of the program's estimated offset.", "known_error": "Against measurements, and as a share of their mean size, HSE06 missed the volumes of 12 dopants in Si, Ge, GaAs and diamond by 20% on average, the pressure shifts of 16 levels in Si, Ge, GaAs and InP by 19%, and the traceless dipoles of 6 defects in Si and diamond by 26%, with every clear sign right. Most of those levels' shifts are largely the band's own. No other host was checked, and so no oxide or nitride.", "definitions": "Strain and stress are positive in tension. The conventional cell's a lies along x and its b in the plane of x and y, and tensors are listed as xx, yy, zz, yz, xz and xy. The elastic dipole is minus the formation energy's slope in the strain, with the atoms' chemical potentials fixed. The relaxation volume is that energy's slope in the pressure, where 1 Å³ is 6.24 meV/GPa. It's the crystal's change of volume at a fixed number of sites. An atom's listed neighbours are only its nearest, and may leave out bonds that are over about a tenth longer. A charged defect's values depend on where its electrons go, and have the Fermi level tied to the valence band's top unless they name the conduction band. Where a strain splits either edge, dipoles and slopes take its mean, while the series takes the highest valence state and the lowest conduction one. Under biaxial strain the crystal is a film on the named plane with a free face, and under uniaxial stress a bar along the named direction with free sides, both by linear elasticity. Slopes are for the printed orientation under each equivalent plane or direction. The series takes at each sign the one that lowers the energy most, as if the defect could turn. Each charge is oriented and turned by itself, so the difference of two charges' printed slopes needn't be a level's. The values hold only for the printed form and its copies under the host's symmetry. Any form on an unlike site or along an unlike bond wasn't strained, though it can lie close in energy and have slopes of the other sign.", "notes": ["By the search it can also take the charge -2, at which it wasn't strained.", "All the methods share a supercell and k-point that needn't have the host's symmetry. Where an unpaired electron has nearly equal orbitals to choose from, that can pick one or turn the dipole."], "host_crystal": {"space_group": "R-3c", "a_b_c_Å": {"HSE06": [4.753, 4.753, 12.98], "DD-r²SCAN": [4.719, 4.719, 12.89], "r²SCAN": [4.759, 4.759, 12.996]}, "volume_per_atom_Å3": {"HSE06": 8.46, "DD-r²SCAN": 8.29, "r²SCAN": 8.5}, "bulk_modulus_GPa": {"HSE06": 258, "DD-r²SCAN": 277, "r²SCAN": 255}, "elastic_constants_in_HSE06_GPa": {"C11": 500, "C12": 166, "C13": 121, "C14": 21, "C24": -21, "C33": 503, "C44": 150, "C56": 21, "C66": 167}, "band_gap_eV": {"HSE06": 8.17, "DD-r²SCAN": 10.51, "r²SCAN": 7.15}, "gap_under_pressure_meV_per_GPa": {"HSE06": 51.3, "DD-r²SCAN": 50.2, "r²SCAN": 49.6, "G₀W₀": 56.8}, "dipole_to_add_per_unit_charge_for_the_conduction_band_in_HSE06_eV": [17.6, 17.6, 5.3, 0.0, 0.0, 0.0]}, "states": [{"charge": 2, "net_spin_μB": 1, "structure_in_HSE06": {"point_group_within_0.04_Å": "1", "in_words": "One Hf has 6 O at 1.98 to 2.13 Å, 1 O at 2.45 Å and 1 Al at 2.86 Å, and lies 0.18 Å from a site of Al, which in the perfect crystal has 6 neighbours at a mean 1.91 Å. One O lies between the sites, with 1 O at 1.33 Å and 1 Al at 1.78 Å. The host's other largest moves are Al by 0.37 Å and O by 0.31 Å. The largest moments, in μB, are 0.47 on O and 0.16 on O.", "nearest_atoms_Å": ["Hf -0.15 -0.25 -1.19", "O 0.15 0.25 1.19", "O 0.79 1.36 1.56", "Al -0.28 -0.57 2.70", "O -1.13 -1.80 -0.44", "O -1.03 1.42 -0.55", "O 1.71 -0.36 -0.50", "O -1.65 -0.32 -2.70", "O 0.56 1.03 -2.73", "O 0.62 -1.56 -2.69", "Al -0.15 -0.29 -4.04"]}, "Bader_charges_and_volumes_in_HSE06": "Hf +2.74 e and 9.1 Å³; O -0.46 e and 7.9 Å³; the perfect host's Al +2.59 e and 3.1 Å³; the perfect host's O -1.72 e and 12.0 Å³", "elastic_dipole_eV": {"HSE06": [26.5, 32.2, 37.5, -9.0, -1.7, 1.3], "DD-r²SCAN": [28.6, 34.1, 39.2, -9.4, -2.0, 1.8], "r²SCAN": [26.5, 31.8, 37.0, -8.9, -1.9, 1.3]}, "relaxation_volume_Å3": {"HSE06": 20.0, "DD-r²SCAN": 19.8, "r²SCAN": 20.0}, "relaxation_volume_with_the_Fermi_level_at_the_conduction_band_Å3": {"HSE06": 36.5, "DD-r²SCAN": 35.9, "r²SCAN": 35.9}, "slopes_of_the_formation_energy": {"meV_per_%_of_biaxial_strain": {"(0 0 1)": {"HSE06": -406, "DD-r²SCAN": -438, "r²SCAN": -408}}, "meV_per_%_of_strain_under_uniaxial_stress": {"[1 0 0]": {"HSE06": -122, "DD-r²SCAN": -136, "r²SCAN": -127}, "[0 1 0]": {"HSE06": -135, "DD-r²SCAN": -140, "r²SCAN": -135}, "[1 1 0]": {"HSE06": -170, "DD-r²SCAN": -187, "r²SCAN": -170}}}}, {"charge": 1, "net_spin_μB": 0, "structure_in_HSE06": {"point_group_within_0.1_Å": "1", "in_words": "One Hf has 7 O at 1.99 to 2.26 Å and 1 Al at 2.84 Å, and lies 0.23 Å from a site of Al, which in the perfect crystal has 6 neighbours at a mean 1.91 Å. One O lies between the sites, with 1 O at 1.39 Å and 1 Al at 1.73 Å. The host's other largest moves are Al by 0.38 Å, O by 0.37 Å and O by 0.35 Å.", "nearest_atoms_Å": ["Hf 1.07 -0.27 -0.21", "O -1.07 0.27 0.21", "O -2.00 -0.75 0.45", "Al -1.03 1.38 1.54", "O 0.23 -1.89 0.55", "O 0.65 1.48 0.64", "O 2.97 -0.42 0.55", "O -0.24 -0.48 -1.83", "O 1.96 1.01 -1.67", "O 2.01 -1.60 -1.68", "Al 1.26 -0.35 -3.04"]}, "Bader_charges_and_volumes_in_HSE06": "Hf +2.74 e and 9.1 Å³; O -0.79 e and 8.4 Å³", "elastic_dipole_eV": {"HSE06": [22.2, 38.4, 32.3, 6.2, 5.3, 7.6], "DD-r²SCAN": [23.7, 40.8, 33.7, 6.5, 5.6, 8.2], "r²SCAN": [22.0, 38.3, 32.5, 6.2, 5.3, 7.6]}, "relaxation_volume_Å3": {"HSE06": 19.3, "DD-r²SCAN": 19.0, "r²SCAN": 19.4}, "relaxation_volume_with_the_Fermi_level_at_the_conduction_band_Å3": {"HSE06": 27.5, "DD-r²SCAN": 27.0, "r²SCAN": 27.4}, "slopes_of_the_formation_energy": {"meV_per_%_of_biaxial_strain": {"(0 0 1)": {"HSE06": -450, "DD-r²SCAN": -483, "r²SCAN": -450}}, "meV_per_%_of_strain_under_uniaxial_stress": {"[1 0 0]": {"HSE06": -41, "DD-r²SCAN": -48, "r²SCAN": -42}, "[0 1 0]": {"HSE06": -139, "DD-r²SCAN": -148, "r²SCAN": -141}, "[1 1 0]": {"HSE06": -293, "DD-r²SCAN": -315, "r²SCAN": -294}}}}, {"charge": -1, "net_spin_μB": 0, "structure_in_HSE06": {"point_group_within_0.1_Å": "1", "in_words": "One Hf has 7 O at 1.97 to 2.23 Å and 2 Al at 2.84 to 2.85 Å, and lies 0.21 Å from a site of Al, which in the perfect crystal has 6 neighbours at a mean 1.91 Å. One O lies between the sites, with 3 Al at 1.86 to 2.00 Å, 1 Hf at 1.97 Å and 3 O at 2.14 to 2.19 Å. One O lies between the sites, with 2 Al at 1.79 to 1.83 Å and 1 Hf at 1.98 Å. A site of O, which in the perfect crystal has 4 neighbours at a mean 1.91 Å, is empty, with 1 Hf at 1.66 Å, 1 Al at 1.77 Å and 2 Al at 2.00 to 2.09 Å from its middle. The host's other largest moves are O by 0.45 Å and O by 0.36 Å.", "nearest_atoms_Å": ["O -0.09 -0.26 -1.18", "O 0.28 0.88 0.61", "Hf -0.52 -0.94 0.62", "Al -0.53 1.66 -0.84", "Al 1.83 0.46 1.39", "Al -0.54 -0.95 -2.85", "Al 1.75 0.23 -1.47", "O -2.42 -0.94 -0.07", "O 0.24 -2.69 -0.10", "O 1.30 -1.32 -2.42", "O 0.93 -1.01 2.20", "O -1.45 0.20 2.24", "O -1.64 0.53 -2.52", "O -1.31 -2.36 2.14", "Al -0.61 -1.05 3.48"]}, "Bader_charges_and_volumes_in_HSE06": "Hf +2.69 e and 8.9 Å³; O -1.57 e and 9.6 Å³; O -1.56 e and 9.9 Å³", "elastic_dipole_eV": {"HSE06": [31.9, 35.2, 21.8, 6.2, 2.8, -2.7], "DD-r²SCAN": [33.9, 37.5, 23.6, 6.6, 3.1, -3.0], "r²SCAN": [31.8, 35.1, 21.8, 6.3, 2.9, -2.7]}, "relaxation_volume_Å3": {"HSE06": 18.3, "DD-r²SCAN": 18.2, "r²SCAN": 18.4}, "relaxation_volume_with_the_Fermi_level_at_the_conduction_band_Å3": {"HSE06": 10.0, "DD-r²SCAN": 10.1, "r²SCAN": 10.4}, "slopes_of_the_formation_energy": {"meV_per_%_of_biaxial_strain": {"(0 0 1)": {"HSE06": -565, "DD-r²SCAN": -600, "r²SCAN": -567}}, "meV_per_%_of_strain_under_uniaxial_stress": {"[1 0 0]": {"HSE06": -165, "DD-r²SCAN": -176, "r²SCAN": -166}, "[0 1 0]": {"HSE06": -250, "DD-r²SCAN": -268, "r²SCAN": -251}, "[1 1 0]": {"HSE06": -180, "DD-r²SCAN": -192, "r²SCAN": -182}}}}], "levels": [{"transition": "(+2/+1)", "notes": ["In r²SCAN it lies outside the gap."], "above_the_valence_band_eV": {"HSE06": 0.55, "DD-r²SCAN": 1.42, "r²SCAN": 0.0}, "growth_of_its_distance_from_the_valence_band_meV_per_GPa": {"HSE06": -5, "DD-r²SCAN": -5, "r²SCAN": -4}, "growth_of_its_distance_from_the_conduction_band_meV_per_GPa": {"HSE06": 56, "DD-r²SCAN": 55, "r²SCAN": 53}}, {"transition": "(+1/-1)", "above_the_valence_band_eV": {"HSE06": 3.42, "DD-r²SCAN": 4.47, "r²SCAN": 2.54}, "growth_of_its_distance_from_the_valence_band_meV_per_GPa": {"HSE06": -3, "DD-r²SCAN": -2, "r²SCAN": -3}, "growth_of_its_distance_from_the_conduction_band_meV_per_GPa": {"HSE06": 55, "DD-r²SCAN": 53, "r²SCAN": 53}}], "agreement_of_the_methods": "Each of the defect's volumes and slopes has 3 methods. Of the 21 that aren't close to zero, they agree on every sign, and their range is a median 6% of the largest size. They agree on the order of the charges' volumes.", "series_in_HSE06": {"hydrostatic_pressure": {"volume_change_%": [-1.5, 0.0, 1.5], "pressure_GPa": [3.99, 0.0, -3.74], "band_gap_eV": [8.369, 8.17, 7.973], "charge_+2": {"change_in_formation_energy_meV": [491, 0, -476], "the_same_at_the_conduction_band_meV": [889, 0, -870], "mean_distance_from_Hf_to_its_6_nearest_O_Å": [2.052, 2.058, 2.065], "mean_distance_from_O_to_its_1_nearest_O_Å": [1.335, 1.335, 1.335]}, "charge_+1": {"change_in_formation_energy_meV": [473, 0, -458], "the_same_at_the_conduction_band_meV": [672, 0, -655], "mean_distance_from_Hf_to_its_6_nearest_O_Å": [2.064, 2.072, 2.079], "mean_distance_from_O_to_its_1_nearest_O_Å": [1.388, 1.391, 1.393]}, "charge_-1": {"change_in_formation_energy_meV": [446, 0, -435], "mean_distance_from_Hf_to_its_6_nearest_O_Å": [2.05, 2.058, 2.066], "mean_distance_from_O_to_its_3_nearest_Al_Å": [1.925, 1.93, 1.936], "mean_distance_from_O_to_its_2_nearest_Al_Å": [1.807, 1.81, 1.813]}, "(+2/+1)_above_the_valence_band_eV": [0.536, 0.554, 0.572], "(+1/-1)_above_the_valence_band_eV": [3.411, 3.425, 3.436]}, "biaxial_strain_on_(0 0 1)": {"strain_%": [-2.0, -1.0, 0.0, 1.0, 2.0], "stress_GPa": [-13.01, -6.29, 0.0, 5.88, 11.37], "volume_change_per_unit_strain": 1.52, "band_gap_eV": [8.594, 8.408, 8.17, 7.843, 7.519], "rise_of_the_valence_top_beyond_its_mean_slope_meV": [222, 88, 0, -2, -6], "charge_+2": {"change_in_formation_energy_meV": [1289, 588, 0, -400, -789], "the_same_at_the_conduction_band_meV": [2137, 1064, 0, -1054, -2091], "mean_distance_from_Hf_to_its_6_nearest_O_Å": [2.041, 2.05, 2.058, 2.067, 2.075], "mean_distance_from_O_to_its_1_nearest_O_Å": [1.336, 1.336, 1.335, 1.334, 1.332]}, "charge_+1": {"change_in_formation_energy_meV": [1163, 547, 0, -441, -867], "the_same_at_the_conduction_band_meV": [1587, 785, 0, -768, -1518], "mean_distance_from_Hf_to_its_6_nearest_O_Å": [2.054, 2.063, 2.072, 2.081, 2.09], "mean_distance_from_O_to_its_1_nearest_O_Å": [1.385, 1.388, 1.391, 1.393, 1.396]}, "charge_-1": {"change_in_formation_energy_meV": [917, 479, 0, -562, -1120], "mean_distance_from_Hf_to_its_6_nearest_O_Å": [2.044, 2.051, 2.058, 2.065, 2.073], "mean_distance_from_O_to_its_3_nearest_Al_Å": [1.916, 1.923, 1.93, 1.939, 1.946], "mean_distance_from_O_to_its_2_nearest_Al_Å": [1.801, 1.805, 1.81, 1.817, 1.831]}, "(+2/+1)_above_the_valence_band_eV": [0.428, 0.513, 0.554, 0.513, 0.475], "(+1/-1)_above_the_valence_band_eV": [3.302, 3.391, 3.425, 3.364, 3.298]}, "uniaxial_stress_along_[1 0 0]_unless_another_is_named": {"strain_%": [-1.0, 0.0, 1.0], "stress_GPa": [-4.3, 0.0, 4.23], "volume_change_per_unit_strain": 0.53, "band_gap_eV": [8.242, 8.17, 8.053], "rise_of_the_valence_top_beyond_its_mean_slope_meV": [40, 0, 0], "charge_+2": {"direction": ["[1 0 0]", null, "[1 1 0]"], "change_in_formation_energy_meV": [200, 0, -171], "the_same_at_the_conduction_band_meV": [344, 0, -405], "mean_distance_from_Hf_to_its_6_nearest_O_Å": [2.056, 2.058, 2.061], "mean_distance_from_O_to_its_1_nearest_O_Å": [1.338, 1.335, 1.332]}, "charge_+1": {"direction": ["[1 0 0]", null, "[1 1 0]"], "change_in_formation_energy_meV": [83, 0, -289], "the_same_at_the_conduction_band_meV": [155, 0, -406], "mean_distance_from_Hf_to_its_6_nearest_O_Å": [2.07, 2.072, 2.076], "mean_distance_from_O_to_its_1_nearest_O_Å": [1.388, 1.391, 1.391]}, "charge_-1": {"direction": ["[1 0 0]", null, "[0 1 0]"], "change_in_formation_energy_meV": [123, 0, -249], "mean_distance_from_Hf_to_its_6_nearest_O_Å": [2.057, 2.058, 2.062], "mean_distance_from_O_to_its_3_nearest_Al_Å": [1.928, 1.93, 1.933], "mean_distance_from_O_to_its_2_nearest_Al_Å": [1.802, 1.81, 1.812]}, "(+2/+1)_above_the_valence_band_eV": [0.437, 0.554, 0.436], "(+1/-1)_above_the_valence_band_eV": [3.445, 3.425, 3.445]}}, "run_times": ["HSE06 relaxation and search for lower states of the perfect supercell, in the DFT code (190 atoms): 35 s on one H200.", "HSE06 relaxation and search for lower states, in the DFT code, 3 runs (191 atoms): 28 to 47 s each on one H100.", "HSE06 relaxations and searches for lower states under strain of the perfect supercell, in the DFT code (190 atoms): 43 s on one H100.", "HSE06 relaxations and searches for lower states under strain of the perfect supercell, in the DFT code, 4 runs (190 atoms): 38 to 74 s each on one H200.", "HSE06 relaxations and searches for lower states under strain, in the DFT code, 3 runs (191 atoms): 157 to 190 s each on one H100.", "DD-r²SCAN relaxation and search for lower states of the perfect supercell, in the DFT code (190 atoms): 36 s on one H200.", "DD-r²SCAN relaxation and search for lower states, in the DFT code, 3 runs (191 atoms): 37 to 47 s each on one H100.", "r²SCAN relaxation and search for lower states of the perfect supercell, in the DFT code (190 atoms): 118 s on 8 vCPUs (AMD EPYC).", "r²SCAN relaxation and search for lower states, in the DFT code, 3 runs (191 atoms): 203 to 319 s each on 8 vCPUs (AMD EPYC 9755)."]}